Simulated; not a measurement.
{"material": "I4/mmm BaO₂(001) on I-42m Cu₂CdSnS₄(001)", "family": "junctions of semiconductors and insulators", "design": {"substrate": "Cu2CdSnS4", "film": "BaO2", "fit": 1}, "method": "One abrupt interface between two stoichiometric slabs in vacuum, at 0 K, with the film strained to the substrate. Indices are on the axes of each space group's standard setting. Each crystal was relaxed beforehand in r²SCAN+rVV10 in VASP. The learned potential PET-MAD ranked its faces and endings, and with D3 chose the arrangement, and but for magnetic metals and some other magnets set the film's thinning and inner displacements and each slab's far face, which DFT holds as they are. r²SCAN+rVV10 in our DFT code (PAW, 480 eV, dipole correction) relaxed up to 6 Å on each side of the interface, and the same atoms of each slab alone, for up to three pairs of endings. The values are those of the pair with the highest work of separation less the cost of its two cuts, which is the potential's less what the bare slabs gain in DFT. Band edges are those of the unstrained bulk crystals in HSE06, plus any spin–orbit shift from r²SCAN in VASP, lined up by the atoms' potentials in each slab's middle, and followed to the interface along any field there.", "check_against_measurements": {"summary": "The valence offsets were compared with published measurements on 103 pairs, whatever face was measured, and the conduction offsets on 40, many of them derived from measured gaps. They were 0.91 and 0.93 eV off (root mean square). Half of the valence offsets were within 0.38 eV, but 19 missed by over 1 eV, and the worst by 3.9 eV. Sorted afterwards, those with a face that is said to be made neutral by a partly filled plane, or with a warning of a field, did no better than predicting no change, and those with a gap of over 6 eV were about 1.2 eV off. The work and the dipole are unchecked. About a fifth of the library was added after this comparison: most of its magnets, ordered alloys and semimetals, every crystal of over 24 atoms, and those with Pr, Nd or a noble gas.", "properties": {"valence offset": {"bar": "missed, with a mean error in a change of 0.92 eV, against a bar of 0.35 and 1.76 for predicting no change", "least_change_taken_as_resolved": "0.95 eV"}, "conduction offset": {"bar": "missed, with a mean error in a change of 0.70 eV, against a bar of 0.35 and 1.42 for predicting no change", "least_change_taken_as_resolved": "0.95 eV"}}}, "warnings": ["Nothing tests how far the two crystals would react in time, or whether this interface could be grown. Other faces, endings or oxygen contents can give very different values."], "caution": "Some of these results are doubtful; see the notes after them.", "substrate": {"formula": "Cu2CdSnS4", "space_group": "I-42m", "lattice_lengths_A": [5.559, 5.559, 10.857], "face": "(001)", "cells_in_the_ending": 1, "outer_planes_before_relaxing": "Cu, S₂ at 1.2 Å, CdSn at 2.7 Å (the cut goes through a plane of Cu₂, and leaves it partly filled, with Cu)", "on_the_relaxed_bare_face": "each element's outermost atom lies at a depth of 0.0 Å for Cu, 0.1 Å for S, 1.6 Å for Cd and 1.6 Å for Sn", "hse06_gap_eV": 1.07, "r2scan_rvv10_gap_without_spin_orbit_coupling_eV": 0.29, "spin_orbit_coupling_included": true, "bare_ionisation_energy_eV": 5.59, "bare_electron_affinity_eV": 4.52}, "film": {"formula": "BaO2", "space_group": "I4/mmm", "lattice_lengths_A": [3.79, 3.79, 6.813], "face": "(001)", "cells_in_the_ending": 1, "outer_planes_before_relaxing": "O, Ba at 0.7 Å, O at 1.5 Å", "on_the_relaxed_bare_face": "each element's outermost atom lies at a depth of 0.0 Å for O and 0.8 Å for Ba", "note": "The lattice lengths are the unstrained crystal's, and the bare levels the strained film's.", "hse06_gap_eV": 3.86, "r2scan_rvv10_gap_without_spin_orbit_coupling_eV": 2.68, "spin_orbit_coupling_included": true, "bare_ionisation_energy_eV": 5.66, "bare_electron_affinity_eV": 1.8}, "fit": "2 cells of BaO₂(001) on 1 of Cu₂CdSnS₄(001), with [1-10] along [100], in 30.9 Å² and 76 atoms; the film is strained by +3.7% and +3.7% in the plane and −1.4% along its normal", "values": {"valence_offset_eV": -0.95, "conduction_offset_eV": 1.84, "work_of_separation_J_per_m2": 0.5, "shortest_distance_across_A": 2.19, "interface_dipole_eV": -0.89, "alignment": "straddling (type I), with the lower conduction edge in Cu₂CdSnS₄ and the higher valence edge in Cu₂CdSnS₄"}, "standard_errors": {}, "definitions": {"valence_offset_eV": "The film's valence edge less the substrate's.", "conduction_offset_eV": "The film's conduction edge less the substrate's.", "work_of_separation_J_per_m2": "The energy to part the interface into two relaxed slabs, with the film still strained.", "shortest_distance_across_A": "The shortest distance between an atom of the substrate and one of the film.", "interface_dipole_eV": "How far joining raises the film's levels against the substrate's, from where a common vacuum level puts them."}, "search": ["the learned potential PET-MAD, with D3's dispersion, relaxed 32 placings, and has a work of separation of 0.49 J/m² for this one", "Cu₂CdSnS₄ ends, before relaxing and in one cell of its face, in Cu, S₂ at 1.2 Å, CdSn at 2.7 Å (the cut goes through a plane of Cu₂, and leaves it partly filled, with Cu)", "BaO₂ ends, before relaxing and in one cell of its face, in O, Ba at 0.7 Å, O at 1.5 Å"], "other_endings": [], "bonding": "shortest distance across 2.19 Å (O–Cu, the film's atom first); contacts within 1.17 times their covalent radii and 0.7 Å of both atoms' shortest: O–Cu 3.2 per nm² at 2.19 Å, Ba–S 6.5 per nm² at 3.28–3.31 Å", "structure": {"cell_A": [[5.559, 0.0, 0.0], [0.0, 5.559, 0.0], [0.0, 0.0, 60.48]], "symbols": "Cu S S Cd Sn S S Cu Cu S S Cd Sn S S Cu Cu S S Cd Sn S S Cu Cu S S Cd Sn S S Cu Cu S S Cd Sn S S Cu O Ba O O Ba O O Ba O O Ba O O Ba O O Ba O O Ba O O Ba O O Ba O O Ba O O Ba O O Ba O", "substrate_atoms": 40, "positions_from_the_learned_potential_A": [[0.0, 2.79, 7.49], [4.01, 1.35, 7.57], [1.57, 4.21, 7.57], [0.0, 5.56, 9.07], [2.78, 2.78, 9.1], [1.44, 1.43, 10.63], [4.13, 4.12, 10.63], [2.78, 5.55, 11.8], [0.0, 2.77, 11.8], [1.34, 4.22, 13.0], [4.22, 1.34, 13.0], [2.78, 2.78, 14.52], [5.56, 5.56, 14.52], [4.22, 4.22, 16.04], [1.34, 1.34, 16.04], [5.56, 2.78, 17.23], [2.78, 5.56, 17.23], [4.12, 1.44, 18.43], [1.44, 4.12, 18.43], [5.56, 5.56, 19.95], [2.78, 2.78, 19.95], [1.44, 1.44, 21.47], [4.12, 4.12, 21.47], [2.78, 5.56, 22.66], [5.56, 2.78, 22.66], [1.34, 4.22, 23.86], [4.22, 1.34, 23.86], [2.78, 2.78, 25.38], [5.56, 5.56, 25.38], [4.22, 4.22, 26.9], [1.34, 1.34, 26.9], [5.56, 2.78, 28.09], [2.79, 0.0, 28.1], [4.12, 1.46, 29.28], [1.43, 4.12, 29.27], [5.55, 5.55, 30.79], [2.75, 2.78, 30.79], [1.55, 1.33, 32.29], [4.04, 4.17, 32.27], [5.41, 2.57, 32.83], [4.58, 4.59, 52.99], [4.58, 1.81, 52.24], [4.58, 4.6, 51.5], [4.58, 1.82, 49.65], [4.58, 4.6, 48.91], [4.59, 1.82, 48.17], [4.59, 4.6, 46.3], [4.59, 1.82, 45.56], [4.59, 4.6, 44.81], [4.59, 1.82, 42.95], [4.59, 4.6, 42.2], [4.59, 1.82, 41.46], [4.59, 4.6, 39.59], [4.62, 1.81, 38.84], [4.6, 4.6, 38.1], [4.67, 1.86, 36.14], [4.57, 4.62, 35.5], [4.51, 1.72, 34.66], [1.8, 1.81, 52.99], [1.8, 4.59, 52.24], [1.81, 1.82, 51.5], [1.8, 4.6, 49.65], [1.8, 1.82, 48.91], [1.81, 4.6, 48.17], [1.81, 1.82, 46.3], [1.81, 4.6, 45.56], [1.81, 1.82, 44.81], [1.81, 4.6, 42.95], [1.81, 1.82, 42.2], [1.81, 4.6, 41.46], [1.81, 1.82, 39.59], [1.79, 4.6, 38.84], [1.83, 1.79, 38.1], [1.78, 4.56, 36.3], [1.89, 1.81, 35.51], [1.72, 4.49, 34.81]], "relaxed_positions_A": [[0.0, 2.79, 7.49], [4.01, 1.35, 7.57], [1.57, 4.21, 7.57], [0.0, 5.56, 9.07], [2.78, 2.78, 9.1], [1.44, 1.43, 10.63], [4.13, 4.12, 10.63], [2.78, 5.55, 11.8], [0.0, 2.77, 11.8], [1.34, 4.22, 13.0], [4.22, 1.34, 13.0], [2.78, 2.78, 14.52], [5.56, 5.56, 14.52], [4.22, 4.22, 16.04], [1.34, 1.34, 16.04], [5.56, 2.78, 17.23], [2.78, 5.56, 17.23], [4.12, 1.44, 18.43], [1.44, 4.12, 18.43], [5.56, 5.56, 19.95], [2.78, 2.78, 19.95], [1.44, 1.44, 21.47], [4.12, 4.12, 21.47], [2.78, 5.56, 22.66], [5.56, 2.78, 22.66], [1.34, 4.22, 23.86], [4.22, 1.34, 23.86], [2.78, 2.78, 25.38], [5.56, 5.56, 25.38], [4.22, 4.22, 26.9], [1.34, 1.34, 26.9], [5.56, 2.78, 28.08], [2.78, 0.0, 28.09], [4.12, 1.44, 29.27], [1.43, 4.12, 29.27], [5.54, 5.54, 30.78], [2.75, 2.76, 30.8], [1.55, 1.29, 32.31], [4.06, 4.16, 32.29], [5.43, 2.55, 32.83], [4.59, 4.58, 53.01], [4.59, 1.8, 52.25], [4.59, 4.59, 51.51], [4.59, 1.82, 49.66], [4.59, 4.59, 48.92], [4.6, 1.82, 48.19], [4.6, 4.6, 46.32], [4.6, 1.82, 45.57], [4.6, 4.6, 44.83], [4.6, 1.82, 42.96], [4.6, 4.6, 42.21], [4.6, 1.82, 41.47], [4.6, 4.6, 39.6], [4.6, 1.82, 38.85], [4.57, 4.61, 38.12], [4.7, 1.87, 36.17], [4.58, 4.63, 35.53], [4.52, 1.79, 34.68], [1.81, 1.8, 53.01], [1.81, 4.58, 52.25], [1.81, 1.81, 51.51], [1.81, 4.6, 49.66], [1.81, 1.81, 48.92], [1.82, 4.6, 48.19], [1.82, 1.82, 46.32], [1.82, 4.6, 45.57], [1.82, 1.82, 44.83], [1.82, 4.6, 42.96], [1.82, 1.82, 42.21], [1.82, 4.6, 41.47], [1.82, 1.82, 39.6], [1.81, 4.59, 38.86], [1.85, 1.8, 38.12], [1.78, 4.58, 36.3], [1.87, 1.82, 35.54], [1.72, 4.54, 34.81]], "largest_force_eV_per_A": 0.022}, "notes_on_the_results": {"known_limit": "Our DFT code often warns that a k-mesh, which is shifted off Γ, lacks the crystal's symmetry. For 107 bulk crystals with that warning, the HSE06 gaps were within 0.1 eV of VASP's. Its effect on the slabs is untested. ", "warnings": ["Cu₂CdSnS₄'s bare levels, and so the dipole, are those of its partly filled plane, and may be far from a real surface's. So may the line-up, where the crystals hardly bond.", "In the slab of BaO₂, the elements' potentials have shifted from the bulk's by amounts that differ by 0.33 eV, and their mean places its edges."]}, "run_times": ["structure search with the learned potential PET-MAD and D3 (76 atoms): 126 s on 16 vCPUs (AMD EPYC).", "r²SCAN+rVV10 potentials and edges of a bulk crystal in our DFT code, 2 runs (3 to 8 atoms): 4 to 5 s each on 16 vCPUs (AMD EPYC, Intel Xeon).", "HSE06 band edges of a bulk crystal in our DFT code, 2 runs (3 to 8 atoms): 8 to 10 s each on 16 vCPUs (AMD EPYC).", "r²SCAN+rVV10 relaxation of a slab in our DFT code, 3 runs (36 to 76 atoms): 58 to 237 s each on 16 vCPUs (AMD EPYC, Intel Xeon).", "r²SCAN+rVV10 single point of a slab in our DFT code, 3 runs (36 to 76 atoms): 13 to 58 s each on 16 vCPUs (AMD EPYC)."]}